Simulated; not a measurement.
{"material": "amorphous Si₈₂Ta₁₈ oxynitride with 36% N", "family": "silicate, aluminate and oxynitride glasses", "design": {"Al": 0, "Mg": 0, "Sr": 0, "La": 0, "Y": 0, "Sc": 0, "Ta": 18, "Ti": 0, "nitrogen": 36}, "nominal_atomic_percent": {"Si": 29.59, "Ta": 6.5, "O": 40.91, "N": 23.01}, "method": "One small cell of this glass, which a learned potential quenched from the melt. r²SCAN in the DFT code relaxed the atoms without spin, in a cell whose volume the potential had set, and HSE06 was run on the result. A gap lies between a cell's highest filled and lowest empty levels at Γ, so tail and defect states count. The formation energy is from the elements' crystals and O₂ and N₂ molecules, with no correction. The quench is many orders of magnitude faster than any real melt's, and the glass has no hydrogen or pores, so a deposited film may be denser or lighter. This composition may crystallise, unmix or lose nitrogen when it is really melted.", "check_against_measurements": "None of these values has been checked against measurements.", "atoms_in_the_cell": {"N": 19, "O": 32, "Si": 24, "Ta": 5}, "shows_crystalline_order": false, "formation_energy_ev_per_atom": -2.071, "r2scan_gap_ev": 2.642, "hse06_gap_ev": 3.567, "relaxation": {"converged": true, "steps": 8, "energy_change_ev": -0.24, "largest_force_left_ev_per_angstrom": 0.048}, "structure_from_the_learned_potential": {"cubic_cell_side_angstrom": 10.276, "positions_angstrom": {"N": [[2.79, 1.499, 1.877], [1.439, 0.898, 9.789], [1.904, 2.911, 4.408], [2.614, 4.837, 2.579], [2.433, 3.61, 9.899], [7.596, 0.607, 6.484], [6.485, 7.988, 0.406], [3.865, 9.706, 0.101], [6.133, 5.806, 7.718], [7.859, 9.194, 8.224], [8.411, 3.471, 0.627], [9.543, 9.127, 0.284], [1.821, 5.893, 8.832], [5.782, 3.545, 2.355], [0.765, 3.225, 1.543], [9.849, 4.147, 3.424], [7.644, 3.914, 8.315], [8.966, 1.404, 9.089], [9.579, 6.648, 3.974]], "O": [[2.85, 6.939, 0.781], [2.232, 8.789, 8.475], [7.943, 5.176, 2.222], [4.872, 3.335, 8.507], [2.203, 3.717, 7.059], [4.337, 1.914, 3.949], [6.78, 1.419, 4.011], [1.387, 5.491, 5.357], [3.815, 9.167, 2.493], [3.882, 4.68, 5.056], [9.039, 9.239, 3.221], [4.348, 7.332, 9.06], [8.58, 5.643, 6.23], [0.022, 3.759, 8.684], [3.662, 0.923, 8.123], [9.899, 0.866, 1.488], [6.051, 4.837, 0.075], [6.251, 1.154, 8.755], [5.753, 8.444, 6.83], [4.863, 6.608, 2.347], [8.585, 6.46, 8.775], [7.819, 8.39, 5.359], [1.183, 9.055, 2.216], [2.347, 0.134, 4.185], [0.061, 5.626, 1.053], [2.228, 7.591, 4.058], [7.801, 3.287, 5.339], [0.241, 8.283, 5.477], [5.493, 2.074, 6.361], [5.462, 0.871, 1.807], [3.558, 6.952, 6.92], [6.4, 5.421, 4.252]], "Si": [[2.394, 4.196, 5.521], [8.87, 3.16, 9.25], [2.365, 9.021, 3.318], [10.044, 0.52, 10.123], [6.974, 4.21, 1.279], [9.941, 9.556, 1.923], [7.873, 5.504, 7.65], [2.785, 10.209, 9.141], [2.773, 1.637, 3.66], [5.012, 1.821, 7.904], [2.735, 7.217, 8.355], [9.16, 8.209, 4.493], [1.24, 3.813, 3.107], [3.972, 0.31, 1.506], [1.855, 2.287, 0.589], [1.615, 4.224, 8.496], [7.221, 9.172, 6.613], [5.659, 1.967, 2.993], [9.529, 4.286, 1.7], [6.954, 1.913, 5.565], [5.086, 7.128, 7.521], [7.713, 0.646, 8.224], [6.036, 4.402, 8.769], [0.866, 6.894, 4.737]], "Ta": [[8.11, 8.038, 9.744], [4.59, 7.88, 0.803], [1.919, 5.299, 0.747], [4.709, 5.034, 3.336], [8.296, 4.998, 4.401]]}}, "structure_relaxed_by_dft": {"cubic_cell_side_angstrom": 10.276, "positions_angstrom": {"N": [[2.797, 1.499, 1.885], [1.431, 0.873, 9.813], [1.881, 2.911, 4.395], [2.664, 4.813, 2.564], [2.426, 3.598, 9.889], [7.589, 0.601, 6.514], [6.482, 7.92, 0.398], [3.882, 9.725, 0.07], [6.117, 5.792, 7.726], [7.83, 9.198, 8.279], [8.415, 3.493, 0.591], [9.511, 9.126, 0.344], [1.835, 5.884, 8.851], [5.785, 3.55, 2.375], [0.805, 3.299, 1.491], [9.828, 4.146, 3.385], [7.637, 3.892, 8.293], [8.956, 1.394, 9.118], [9.571, 6.669, 4.001]], "O": [[2.896, 6.918, 0.768], [2.228, 8.78, 8.472], [7.936, 5.163, 2.204], [4.841, 3.329, 8.495], [2.202, 3.732, 7.036], [4.326, 1.957, 3.955], [6.761, 1.383, 4.03], [1.39, 5.501, 5.333], [3.829, 9.166, 2.481], [3.893, 4.662, 5.047], [9.048, 9.299, 3.299], [4.35, 7.339, 9.069], [8.578, 5.637, 6.231], [0.028, 3.752, 8.679], [3.638, 0.924, 8.094], [9.907, 0.901, 1.513], [6.038, 4.794, 0.06], [6.221, 1.168, 8.764], [5.764, 8.428, 6.847], [4.892, 6.58, 2.314], [8.562, 6.463, 8.75], [7.869, 8.368, 5.437], [1.163, 9.103, 2.252], [2.384, 0.13, 4.194], [0.032, 5.647, 1.002], [2.248, 7.571, 4.005], [7.802, 3.279, 5.321], [0.319, 8.319, 5.442], [5.507, 2.078, 6.362], [5.466, 0.877, 1.814], [3.553, 6.959, 6.933], [6.422, 5.448, 4.257]], "Si": [[2.397, 4.203, 5.5], [8.878, 3.158, 9.235], [2.372, 9.026, 3.314], [10.03, 0.503, 10.157], [6.972, 4.199, 1.264], [9.923, 9.602, 1.98], [7.855, 5.486, 7.634], [2.772, 10.206, 9.125], [2.771, 1.643, 3.668], [4.993, 1.821, 7.887], [2.733, 7.208, 8.37], [9.193, 8.231, 4.538], [1.223, 3.817, 3.091], [3.981, 0.311, 1.493], [1.867, 2.279, 0.598], [1.63, 4.22, 8.488], [7.227, 9.176, 6.651], [5.652, 1.961, 3.015], [9.499, 4.319, 1.683], [6.963, 1.913, 5.566], [5.083, 7.116, 7.517], [7.688, 0.653, 8.259], [6.027, 4.38, 8.754], [0.88, 6.907, 4.696]], "Ta": [[8.12, 8.01, 9.76], [4.583, 7.86, 0.782], [1.884, 5.267, 0.734], [4.697, 5.034, 3.318], [8.295, 5.015, 4.399]]}}, "run_times": ["a learned potential's quench at 7 K/ps in LAMMPS, 4 melts to a run, 4 runs (399 to 402 atoms): 4,605 to 4,665 s each on 4 vCPUs (AMD EPYC).", "a learned potential's quench of 6 small cells in LAMMPS (83 atoms): 252 s on 4 vCPUs (AMD EPYC).", "r²SCAN relaxation, 6 runs (75 to 83 atoms): 20 to 78 s each on 16 vCPUs (AMD EPYC, Intel Xeon).", "r²SCAN single point, 6 runs (75 to 83 atoms): 5 to 12 s each on 16 vCPUs (AMD EPYC, Intel Xeon).", "HSE06 single point, 6 runs (75 to 83 atoms): 13 to 39 s each on 16 vCPUs (AMD EPYC, Intel Xeon)."]}